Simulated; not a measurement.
{"series": "Adsorption of C2H6 on bixbyite Y₂O₃(111)", "what_changes": "how the surface is ended", "about": "These values are gathered from the members' own records, and the series may have further members that aren't given here. A pair of members is compared in the methods that have both. The methods disagree on it if two put it in opposite orders, each by more than any stated margin, and it's otherwise too close to tell if one is within that margin. Signs are counted likewise. A percentage is null where the mean size is within the margin. Agreement between methods doesn't show that they're right.", "quantities": [{"quantity": "adsorption energy, in eV", "methods_and_checks": ["Plane-wave PAW DFT, with one adsorbate in a periodic slab's cell. A learned potential proposed the poses, r²SCAN+rVV10 relaxed the best, and the other functionals took its lowest structure, which they relaxed again on metals and left as it was elsewhere, so another form may be lower in them. Each value is for the lowest structure found in which the adsorbate stays whole, counted from the clean slab and the free adsorbate, and is negative for binding. A member that reacted in every start, or in effect in its lowest structure, is missing. Reactions weren't searched for and no barrier was calculated, so a member with no remark on a lower product may be only metastable too. Members can also differ in their cell, as each one's coverage shows, and unlike surfaces in their slab's thickness and in how fully they're ended."], "members": [{"member": "bare bixbyite Y₂O₃(111)", "note": "0.5 per nm²; H partly bonded to the surface's Y at 2.64 Å", "r²SCAN+rVV10": -0.5, "rev-vdW-DF2": -0.39, "RPBE-D3": -0.42, "HSE06-D3": -0.54, "ωB97M-V": -0.51}, {"member": "fluorinated bixbyite Y₂O₃(111), with 3.1 bridging F per nm²", "note": "0.5 per nm²; C partly bonded to the surface's Y at 3.13 Å; its class is unchecked against measurements", "r²SCAN+rVV10": -0.47, "rev-vdW-DF2": -0.37, "RPBE-D3": -0.43, "HSE06-D3": -0.53, "ωB97M-V": -0.47}, {"member": "hydroxylated bixbyite Y₂O₃(111), with 3.1 bridging OH per nm²", "note": "0.5 per nm²; H partly bonded to the surface's Y at 2.72 Å; its class is unchecked against measurements", "r²SCAN+rVV10": -0.41, "rev-vdW-DF2": -0.32, "RPBE-D3": -0.39, "HSE06-D3": -0.47, "ωB97M-V": -0.42}], "agreement": {"margin": 0.05, "all methods": {"on_each_member's_sign": {"agree": 3, "disagree": 0}, "on_each_pair's_order": {"agree": 0, "disagree": 0, "too_close_to_tell": 3}}, "rev-vdW-DF2 against r²SCAN+rVV10": {"on_each_member's_sign": {"agree": 3, "disagree": 0}, "on_each_pair's_order": {"agree": 1, "disagree": 0, "too_close_to_tell": 2}, "mean_difference": 0.1, "mean_absolute_difference_as_percent_of_the_mean_size": 21.7, "mean_absolute_difference_in_changes_between_members_as_percent_of_their_mean_size": 22.2}, "RPBE-D3 against r²SCAN+rVV10": {"on_each_member's_sign": {"agree": 3, "disagree": 0}, "on_each_pair's_order": {"agree": 0, "disagree": 0, "too_close_to_tell": 3}, "mean_difference": 0.0467, "mean_absolute_difference_as_percent_of_the_mean_size": 10.1, "mean_absolute_difference_in_changes_between_members_as_percent_of_their_mean_size": 66.7}, "HSE06-D3 against r²SCAN+rVV10": {"on_each_member's_sign": {"agree": 3, "disagree": 0}, "on_each_pair's_order": {"agree": 2, "disagree": 0, "too_close_to_tell": 1}, "mean_difference": -0.0533, "mean_absolute_difference_as_percent_of_the_mean_size": 11.6, "mean_absolute_difference_in_changes_between_members_as_percent_of_their_mean_size": 22.2}, "ωB97M-V against r²SCAN+rVV10": {"on_each_member's_sign": {"agree": 3, "disagree": 0}, "on_each_pair's_order": {"agree": 1, "disagree": 0, "too_close_to_tell": 2}, "mean_difference": -0.00667, "mean_absolute_difference_as_percent_of_the_mean_size": 1.4, "mean_absolute_difference_in_changes_between_members_as_percent_of_their_mean_size": 11.1}}}]}